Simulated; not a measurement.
{"series": "The ideal strength of C49 crystals in shear on (1 0 0) along [0 0 1]", "what_changes": "the crystal", "about": "These values are gathered from the members' own records, and the series may have further members that aren't given here. A pair of members is compared in the methods that have both. The methods disagree on it if two put it in opposite orders, each by more than any stated margin, and it's otherwise too close to tell if one is within that margin. Signs are counted likewise. A percentage is null where the mean size is within the margin. Agreement between methods doesn't show that they're right.", "quantities": [{"quantity": "the peak stress, in GPa", "methods_and_checks": ["The ideal strength is the first peak of the true stress against the engineering strain, along a path that keeps the cell's periodicity and the symmetry that the load leaves. It is an upper bound for a crystal with no defects, and real ones usually fail far below it. Each functional followed its own path in VASP 6.6.1 (a patched build). On the cases calculated so far, the main method missed its check against published measurements, most of them taken from abstracts or at second hand: a crystal's lowest limit in shear differed from the stress at an indenter's first pop-in by 38% (1.9 GPa) at the median of 22 crystals, and was the higher in 12, and the order was right in 83% of the pairs whose measurements differ by over 30%."], "members": [{"member": "C49 ZrSi2", "note": "In r²SCAN the path becomes unstable at about 12.1% strain and 13.2 GPa, which is 73% of its highest stress, by a soft phonon at Γ. Beyond that the crystal would leave this path. It may fail there, or turn into a less symmetric form that carries more, which wasn't followed.", "r2SCAN": 18.2, "PBEsol": 19.5, "RPBE": 16.7}, {"member": "C49 HfSi2", "note": "In r²SCAN the path becomes unstable at very roughly 10.6% strain and 12.4 GPa, which is 69% of its highest stress, by a long elastic wave that runs along about (-0.7, 0, 0.7) in x, y and z and moves the atoms along (0, -1, 0), or else by a phonon at Γ, which is imaginary in the same test. The tests place it only between 12.3 and 15.1 GPa. Beyond that the crystal would leave this path. It may fail there, or turn into a less symmetric form that carries more, which wasn't followed.", "r2SCAN": 18.0, "PBEsol": 18.6, "RPBE": 15.7}], "agreement": {"margin": 0.2, "all methods": {"on_each_member's_sign": {"agree": 2, "disagree": 0}, "on_each_pair's_order": {"agree": 0, "disagree": 0, "too_close_to_tell": 1}}, "PBEsol against r2SCAN": {"on_each_member's_sign": {"agree": 2, "disagree": 0}, "on_each_pair's_order": {"agree": 0, "disagree": 0, "too_close_to_tell": 1}, "mean_difference": 0.95, "mean_absolute_difference_as_percent_of_the_mean_size": 5.2, "mean_absolute_difference_in_changes_between_members_as_percent_of_their_mean_size": null}, "RPBE against r2SCAN": {"on_each_member's_sign": {"agree": 2, "disagree": 0}, "on_each_pair's_order": {"agree": 0, "disagree": 0, "too_close_to_tell": 1}, "mean_difference": -1.9, "mean_absolute_difference_as_percent_of_the_mean_size": 10.5, "mean_absolute_difference_in_changes_between_members_as_percent_of_their_mean_size": null}}}, {"quantity": "the strain at the peak, in per cent", "methods_and_checks": ["The ideal strength is the first peak of the true stress against the engineering strain, along a path that keeps the cell's periodicity and the symmetry that the load leaves. It is an upper bound for a crystal with no defects, and real ones usually fail far below it. Each functional followed its own path in VASP 6.6.1 (a patched build). On the cases calculated so far, the main method missed its check against published measurements, most of them taken from abstracts or at second hand: a crystal's lowest limit in shear differed from the stress at an indenter's first pop-in by 38% (1.9 GPa) at the median of 22 crystals, and was the higher in 12, and the order was right in 83% of the pairs whose measurements differ by over 30%."], "members": [{"member": "C49 ZrSi2", "note": "In r²SCAN the path becomes unstable at about 12.1% strain and 13.2 GPa, which is 73% of its highest stress, by a soft phonon at Γ. Beyond that the crystal would leave this path. It may fail there, or turn into a less symmetric form that carries more, which wasn't followed.", "r2SCAN": 24.5, "PBEsol": 24.5, "RPBE": 24.5}, {"member": "C49 HfSi2", "note": "In r²SCAN the path becomes unstable at very roughly 10.6% strain and 12.4 GPa, which is 69% of its highest stress, by a long elastic wave that runs along about (-0.7, 0, 0.7) in x, y and z and moves the atoms along (0, -1, 0), or else by a phonon at Γ, which is imaginary in the same test. The tests place it only between 12.3 and 15.1 GPa. Beyond that the crystal would leave this path. It may fail there, or turn into a less symmetric form that carries more, which wasn't followed.", "r2SCAN": 24.5, "PBEsol": 24.5, "RPBE": 24.5}], "agreement": {"margin": 2.0, "all methods": {"on_each_member's_sign": {"agree": 2, "disagree": 0}, "on_each_pair's_order": {"agree": 0, "disagree": 0, "too_close_to_tell": 1}}, "PBEsol against r2SCAN": {"on_each_member's_sign": {"agree": 2, "disagree": 0}, "on_each_pair's_order": {"agree": 0, "disagree": 0, "too_close_to_tell": 1}, "mean_difference": 0.0, "mean_absolute_difference_as_percent_of_the_mean_size": 0.0, "mean_absolute_difference_in_changes_between_members_as_percent_of_their_mean_size": null}, "RPBE against r2SCAN": {"on_each_member's_sign": {"agree": 2, "disagree": 0}, "on_each_pair's_order": {"agree": 0, "disagree": 0, "too_close_to_tell": 1}, "mean_difference": 0.0, "mean_absolute_difference_as_percent_of_the_mean_size": 0.0, "mean_absolute_difference_in_changes_between_members_as_percent_of_their_mean_size": null}}}]}